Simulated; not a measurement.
{"material": "F-43m ZnTe(110) on Cmcm MgTi₂O₅(001)", "family": "junctions of semiconductors and insulators", "design": {"substrate": "MgTi2O5", "film": "ZnTe", "fit": 1}, "method": "One abrupt interface between two stoichiometric slabs in vacuum, at 0 K, with the film strained to the substrate. Indices are on the axes of each space group's standard setting. Each crystal was relaxed beforehand in r²SCAN+rVV10 in VASP. The learned potential PET-MAD ranked its faces and endings, and with D3 chose the arrangement, and but for magnetic metals and some other magnets set the film's thinning and inner displacements and each slab's far face, which DFT holds as they are. r²SCAN+rVV10 in our DFT code (PAW, 480 eV, dipole correction) relaxed up to 6 Å on each side of the interface, and the same atoms of each slab alone, for up to three pairs of endings. The values are those of the pair with the highest work of separation less the cost of its two cuts, which is the potential's less what the bare slabs gain in DFT. Band edges are those of the unstrained bulk crystals in HSE06, plus any spin–orbit shift from r²SCAN in VASP, lined up by the atoms' potentials in each slab's middle, and followed to the interface along any field there.", "check_against_measurements": {"summary": "The valence offsets were compared with published measurements on 103 pairs, whatever face was measured, and the conduction offsets on 40, many of them derived from measured gaps. They were 0.91 and 0.93 eV off (root mean square). Half of the valence offsets were within 0.38 eV, but 19 missed by over 1 eV, and the worst by 3.9 eV. Sorted afterwards, those with a face that is said to be made neutral by a partly filled plane, or with a warning of a field, did no better than predicting no change, and those with a gap of over 6 eV were about 1.2 eV off. The work and the dipole are unchecked. About a fifth of the library was added after this comparison: most of its magnets, ordered alloys and semimetals, every crystal of over 24 atoms, and those with Pr, Nd or a noble gas.", "properties": {"valence offset": {"bar": "missed, with a mean error in a change of 0.92 eV, against a bar of 0.35 and 1.76 for predicting no change", "least_change_taken_as_resolved": "0.95 eV"}, "conduction offset": {"bar": "missed, with a mean error in a change of 0.70 eV, against a bar of 0.35 and 1.42 for predicting no change", "least_change_taken_as_resolved": "0.95 eV"}}}, "known_limit": "Our DFT code often warns that a k-mesh, which is shifted off Γ, lacks the crystal's symmetry. For 107 bulk crystals with that warning, the HSE06 gaps were within 0.1 eV of VASP's. Its effect on the slabs is untested.", "warnings": ["Nothing tests how far the two crystals would react in time, or whether this interface could be grown. Other faces, endings or oxygen contents can give very different values."], "substrate": {"formula": "MgTi2O5", "space_group": "Cmcm", "lattice_lengths_A": [3.732, 9.705, 9.969], "face": "(001)", "cells_in_the_ending": 1, "outer_planes_before_relaxing": "MgO, O at 1.4 Å, TiO at 1.8 Å", "on_the_relaxed_bare_face": "each element's outermost atom lies at a depth of 0.0 Å for O, 0.1 Å for Mg and 1.7 Å for Ti", "hse06_gap_eV": 4.45, "r2scan_rvv10_gap_without_spin_orbit_coupling_eV": 3.23, "spin_orbit_coupling_included": false, "bare_ionisation_energy_eV": 6.24, "bare_electron_affinity_eV": 1.79}, "film": {"formula": "ZnTe", "space_group": "F-43m", "lattice_lengths_A": [6.085, 6.085, 6.085], "face": "(110)", "cells_in_the_ending": 1, "outer_planes_before_relaxing": "ZnTe, ZnTe at 2.2 Å", "on_the_relaxed_bare_face": "each element's outermost atom lies at a depth of 0.0 Å for Te and 0.7 Å for Zn", "note": "The lattice lengths are the unstrained crystal's, and the bare levels the strained film's.", "hse06_gap_eV": 2.03, "r2scan_rvv10_gap_without_spin_orbit_coupling_eV": 1.83, "spin_orbit_coupling_included": true, "bare_ionisation_energy_eV": 5.38, "bare_electron_affinity_eV": 3.34}, "fit": "4 cells of ZnTe(110) on 6 of MgTi₂O₅(001), with [1-1-2] along [100], in 108.6 Å² and 264 atoms; the film is strained by +4.7% and −0.9% in the plane and −1.4% along its normal", "values": {"valence_offset_eV": 2.25, "conduction_offset_eV": -0.17, "work_of_separation_J_per_m2": 0.37, "shortest_distance_across_A": 1.97, "interface_dipole_eV": 1.38, "alignment": "straddling (type I), with the lower conduction edge in ZnTe and the higher valence edge in ZnTe"}, "standard_errors": {}, "definitions": {"valence_offset_eV": "The film's valence edge less the substrate's.", "conduction_offset_eV": "The film's conduction edge less the substrate's.", "work_of_separation_J_per_m2": "The energy to part the interface into two relaxed slabs, with the film still strained.", "shortest_distance_across_A": "The shortest distance between an atom of the substrate and one of the film.", "interface_dipole_eV": "How far joining raises the film's levels against the substrate's, from where a common vacuum level puts them."}, "search": ["the learned potential PET-MAD, with D3's dispersion, relaxed 32 placings of 2 pairs of endings, and has a work of separation of 0.39 J/m² for this one", "MgTi₂O₅ ends, before relaxing and in one cell of its face, in MgO, O at 1.4 Å, TiO at 1.8 Å", "ZnTe ends, before relaxing and in one cell of its face, in ZnTe, ZnTe at 2.2 Å"], "other_endings": ["in the same DFT with MgTi₂O₅ ending in O, TiO at 0.5 Å, TiO at 1.8 Å, O at 2.3 Å, which ranks 0.12 J/m² behind: valence offset +2.85 eV, conduction offset +0.44 eV, dipole +0.15 eV and work of separation 0.25 J/m², with a bare ionisation energy of 8.08 eV for MgTi₂O₅ and Zn–O nearest across (its joined cell's furthest atom, of Zn, moved 0.88 Å)"], "bonding": "shortest distance across 1.97 Å (Zn–O, the film's atom first); contacts within 1.17 times their covalent radii and 0.7 Å of both atoms' shortest: Zn–O 1.8 per nm² at 1.97–2.00 Å, Te–Mg 2.8 per nm² at 2.79–2.92 Å", "structure": {"cell_A": [[-7.463, 0.0, 0.0], [-1.866, -14.558, 0.0], [0.0, 0.0, 51.2]], "symbols": "O Ti O O Ti O Mg O O Ti O O Ti O Mg O O Ti O O Ti O Mg O O Ti O O Ti O Mg O O Ti O O Ti O Mg O O Ti O O Ti O Mg O O Ti O O Ti O Mg O O Ti O O Ti O Mg O O Ti O O Ti O Mg O O Ti O O Ti O Mg O O Ti O O Ti O Mg O O Ti O O Ti O Mg O O Ti O O Ti O Mg O O Ti O O Ti O Mg O O Ti O O Ti O Mg O O Ti O O Ti O Mg O O Ti O O Ti O Mg O O Ti O O Ti O Mg O O Ti O O Ti O Mg O O Ti O O Ti O Mg O O Ti O O Ti O Mg O O Ti O O Ti O Mg O O Ti O O Ti O Mg O O Ti O O Ti O Mg O Zn Te Zn Te Zn Te Zn Te Zn Te Zn Te Zn Te Zn Te Zn Te Zn Te Zn Te Zn Te Zn Te Zn Te Zn Te Zn Te Zn Te Zn Te Zn Te Zn Te Zn Te Zn Te Zn Te Zn Te Zn Te Zn Te Zn Te Zn Te Zn Te Zn Te Zn Te Zn Te Zn Te Zn Te Zn Te Zn Te", "substrate_atoms": 192, "positions_from_the_learned_potential_A": [[-5.6, -5.28, 6.57], [-3.73, -8.48, 7.22], [-5.6, -7.93, 7.05], [-3.73, -6.67, 8.31], [-5.6, -6.22, 8.23], [-3.73, -9.28, 8.85], [-3.73, -7.78, 10.21], [-5.6, -6.96, 10.16], [-3.73, -9.25, 11.54], [-5.6, -6.15, 12.0], [-3.73, -6.66, 12.05], [-5.6, -7.9, 13.29], [-3.73, -8.41, 13.34], [-5.6, -5.31, 13.8], [-5.6, -6.76, 15.16], [-3.73, -7.59, 15.16], [-5.6, -5.31, 16.52], [-3.73, -8.41, 16.99], [-5.6, -7.9, 17.03], [-3.73, -6.66, 18.28], [-5.6, -6.15, 18.32], [-3.73, -9.25, 18.79], [-3.75, -7.81, 20.16], [-5.6, -6.97, 20.15], [-3.73, -9.25, 21.54], [-5.6, -6.1, 21.96], [-3.74, -6.63, 22.02], [-5.58, -7.93, 23.22], [-3.76, -8.44, 23.3], [-5.6, -5.27, 23.81], [-5.65, -6.83, 24.92], [-3.81, -7.45, 25.24], [-3.73, -0.43, 6.57], [-1.87, -3.63, 7.22], [-3.73, -3.08, 7.05], [-1.87, -1.82, 8.31], [-3.73, -1.37, 8.23], [-1.87, -4.43, 8.85], [-1.87, -2.92, 10.21], [-3.73, -2.11, 10.16], [-1.87, -4.4, 11.54], [-3.73, -1.29, 12.0], [-1.87, -1.81, 12.05], [-3.73, -3.04, 13.29], [-1.87, -3.56, 13.34], [-3.73, -0.46, 13.8], [-3.73, -1.91, 15.16], [-1.87, -2.74, 15.16], [-3.73, -0.46, 16.52], [-1.87, -3.56, 16.99], [-3.73, -3.04, 17.03], [-1.87, -1.81, 18.28], [-3.73, -1.29, 18.32], [-1.87, -4.4, 18.79], [-1.86, -2.95, 20.16], [-3.73, -2.12, 20.15], [-1.85, -4.42, 21.54], [-3.72, -1.26, 21.96], [-1.86, -1.8, 22.01], [-3.68, -3.06, 23.25], [-1.87, -3.62, 23.28], [-3.66, -0.41, 23.81], [-3.71, -1.93, 24.99], [-1.94, -2.7, 25.38], [-3.73, -10.13, 6.57], [-1.87, -13.34, 7.22], [-3.73, -12.79, 7.05], [-1.87, -11.53, 8.31], [-3.73, -11.08, 8.23], [-1.87, -14.13, 8.85], [-1.87, -12.63, 10.21], [-3.73, -11.81, 10.16], [-1.87, -14.1, 11.54], [-3.73, -11.0, 12.0], [-1.87, -11.51, 12.05], [-3.73, -12.75, 13.29], [-1.87, -13.26, 13.34], [-3.73, -10.16, 13.8], [-3.73, -11.61, 15.16], [-1.87, -12.44, 15.16], [-3.73, -10.16, 16.52], [-1.87, -13.26, 16.99], [-3.73, -12.75, 17.03], [-1.87, -11.51, 18.28], [-3.73, -11.0, 18.32], [-1.87, -14.1, 18.79], [-1.85, -12.68, 20.17], [-3.72, -11.83, 20.16], [-1.86, -14.14, 21.53], [-3.71, -11.03, 21.95], [-1.86, -11.49, 22.0], [-3.7, -12.73, 23.19], [-1.86, -13.27, 23.39], [-3.71, -10.14, 23.84], [-3.69, -11.67, 25.04], [-1.85, -12.38, 25.04], [-1.87, -5.28, 6.57], [-7.46, -8.48, 7.22], [-1.87, -7.93, 7.05], [-7.46, -6.67, 8.31], [-1.87, -6.22, 8.23], [-7.46, -9.28, 8.85], [-7.46, -7.78, 10.21], [-1.87, -6.96, 10.16], [-7.46, -9.25, 11.54], [-1.87, -6.15, 12.0], [-7.46, -6.66, 12.05], [-1.87, -7.9, 13.29], [-7.46, -8.41, 13.34], [-1.87, -5.31, 13.8], [-1.87, -6.76, 15.16], [-7.46, -7.59, 15.16], [-1.87, -5.31, 16.52], [-7.46, -8.41, 16.99], [-1.87, -7.9, 17.03], [-7.46, -6.66, 18.28], [-1.87, -6.15, 18.32], [-7.46, -9.25, 18.79], [-7.45, -7.82, 20.16], [-1.87, -6.98, 20.17], [-7.47, -9.27, 21.51], [-1.87, -6.19, 21.97], [-7.47, -6.66, 22.04], [-1.91, -7.9, 23.26], [-7.47, -8.42, 23.37], [-1.88, -5.31, 23.85], [-1.84, -6.86, 25.04], [-7.44, -7.54, 25.0], [-7.46, -0.43, 6.57], [-5.6, -3.63, 7.22], [-7.46, -3.08, 7.05], [-5.6, -1.82, 8.31], [-7.46, -1.37, 8.23], [-5.6, -4.43, 8.85], [-5.6, -2.92, 10.21], [-7.46, -2.11, 10.16], [-5.6, -4.4, 11.54], [-7.46, -1.29, 12.0], [-5.6, -1.81, 12.05], [-7.46, -3.04, 13.29], [-5.6, -3.56, 13.34], [-7.46, -0.46, 13.8], [-7.46, -1.91, 15.16], [-5.6, -2.74, 15.16], [-7.46, -0.46, 16.52], [-5.6, -3.56, 16.99], [-7.46, -3.04, 17.03], [-5.6, -1.81, 18.28], [-7.46, -1.29, 18.32], [-5.6, -4.4, 18.79], [-5.6, -2.94, 20.16], [-7.46, -2.12, 20.15], [-5.61, -4.4, 21.49], [-7.47, -1.28, 21.98], [-5.6, -1.81, 22.05], [-7.52, -3.08, 23.31], [-5.59, -3.49, 23.37], [-0.06, -0.47, 23.86], [-7.47, -2.02, 25.06], [-5.54, -2.55, 24.93], [-7.46, -10.13, 6.57], [-5.6, -13.34, 7.22], [-7.46, -12.79, 7.05], [-5.6, -11.53, 8.31], [-7.46, -11.08, 8.23], [-5.6, -14.13, 8.85], [-5.6, -12.63, 10.21], [-7.46, -11.81, 10.16], [-5.6, -14.1, 11.54], [-7.46, -11.0, 12.0], [-5.6, -11.51, 12.05], [-7.46, -12.75, 13.29], [-5.6, -13.26, 13.34], [-7.46, -10.16, 13.8], [-7.46, -11.61, 15.16], [-5.6, -12.44, 15.16], [-7.46, -10.16, 16.52], [-5.6, -13.26, 16.99], [-7.46, -12.75, 17.03], [-5.6, -11.51, 18.28], [-7.46, -11.0, 18.32], [-5.6, -14.1, 18.79], [-5.6, -12.66, 20.15], [-7.46, -11.83, 20.14], [-5.59, -14.12, 21.49], [-7.46, -10.99, 21.95], [-5.59, -11.49, 22.01], [-7.46, -12.8, 23.19], [-5.57, -13.21, 23.33], [-7.49, -10.18, 23.82], [-7.46, -11.76, 24.94], [-5.57, -12.26, 24.93], [-6.14, -11.2, 43.91], [-3.95, -10.04, 44.63], [-2.79, -10.9, 42.43], [-7.8, -9.95, 42.35], [-4.18, -7.27, 40.23], [-4.05, -9.96, 40.26], [-2.79, -10.91, 38.13], [-7.79, -9.96, 38.13], [-6.52, -10.91, 36.01], [-4.06, -9.96, 36.01], [-2.79, -10.91, 33.89], [-7.79, -9.96, 33.88], [-6.51, -10.89, 31.79], [-4.07, -9.91, 31.8], [-2.76, -10.91, 29.75], [-7.8, -9.9, 29.67], [-6.16, -11.26, 28.21], [-3.94, -10.18, 27.53], [-6.61, -0.28, 43.91], [-6.28, -13.68, 44.63], [-5.13, -14.54, 42.43], [-2.67, -13.59, 42.35], [-6.51, -10.91, 40.23], [-6.38, -13.6, 40.26], [-5.12, -14.55, 38.13], [-2.66, -13.59, 38.13], [-8.85, -14.55, 36.01], [-6.39, -13.59, 36.01], [-5.12, -14.55, 33.89], [-2.66, -13.59, 33.88], [-6.99, -0.05, 31.82], [-6.43, -13.58, 31.81], [-3.36, -0.08, 29.71], [-2.8, -13.55, 29.82], [-6.71, -0.16, 28.32], [-6.38, -13.73, 27.5], [-1.48, -3.92, 43.91], [-6.75, -2.76, 44.63], [-5.59, -3.63, 42.43], [-3.13, -2.67, 42.35], [-8.84, -14.55, 40.23], [-6.85, -2.68, 40.26], [-5.59, -3.63, 38.13], [-3.13, -2.68, 38.13], [-1.85, -3.63, 36.01], [-6.86, -2.68, 36.01], [-5.59, -3.63, 33.89], [-3.13, -2.68, 33.88], [-1.87, -3.61, 31.7], [-6.84, -2.72, 31.78], [-5.5, -3.78, 29.71], [-3.13, -2.69, 29.53], [-1.85, -3.45, 27.21], [-6.91, -2.62, 27.82], [-3.81, -7.56, 43.91], [-1.62, -6.4, 44.63], [-7.93, -7.27, 42.43], [-5.47, -6.31, 42.35], [-1.84, -3.63, 40.23], [-1.71, -6.32, 40.26], [-7.92, -7.27, 38.13], [-5.46, -6.32, 38.13], [-4.19, -7.27, 36.01], [-1.73, -6.32, 36.01], [-7.92, -7.27, 33.89], [-5.46, -6.32, 33.88], [-4.2, -7.22, 31.69], [-1.72, -6.3, 31.78], [-7.83, -7.16, 29.67], [-5.35, -6.43, 29.41], [-3.77, -7.59, 27.24], [-1.72, -6.06, 27.69]], "relaxed_positions_A": [[-5.6, -5.28, 6.57], [-3.73, -8.48, 7.22], [-5.6, -7.93, 7.05], [-3.73, -6.67, 8.31], [-5.6, -6.22, 8.23], [-3.73, -9.28, 8.85], [-3.73, -7.78, 10.21], [-5.6, -6.96, 10.16], [-3.73, -9.25, 11.54], [-5.6, -6.15, 12.0], [-3.73, -6.66, 12.05], [-5.6, -7.9, 13.29], [-3.73, -8.41, 13.34], [-5.6, -5.31, 13.8], [-5.6, -6.76, 15.16], [-3.73, -7.59, 15.16], [-5.6, -5.31, 16.52], [-3.73, -8.41, 16.99], [-5.6, -7.9, 17.03], [-3.73, -6.66, 18.28], [-5.6, -6.15, 18.32], [-3.73, -9.25, 18.79], [-3.75, -7.8, 20.16], [-5.6, -6.96, 20.15], [-3.73, -9.25, 21.54], [-5.61, -6.11, 21.96], [-3.74, -6.63, 22.01], [-5.58, -7.93, 23.22], [-3.75, -8.44, 23.3], [-5.6, -5.28, 23.81], [-5.65, -6.83, 24.93], [-3.8, -7.46, 25.23], [-3.73, -0.43, 6.57], [-1.87, -3.63, 7.22], [-3.73, -3.08, 7.05], [-1.87, -1.82, 8.31], [-3.73, -1.37, 8.23], [-1.87, -4.43, 8.85], [-1.87, -2.92, 10.21], [-3.73, -2.11, 10.16], [-1.87, -4.4, 11.54], [-3.73, -1.29, 12.0], [-1.87, -1.81, 12.05], [-3.73, -3.04, 13.29], [-1.87, -3.56, 13.34], [-3.73, -0.46, 13.8], [-3.73, -1.91, 15.16], [-1.87, -2.74, 15.16], [-3.73, -0.46, 16.52], [-1.87, -3.56, 16.99], [-3.73, -3.04, 17.03], [-1.87, -1.81, 18.28], [-3.73, -1.29, 18.32], [-1.87, -4.4, 18.79], [-1.86, -2.94, 20.16], [-3.73, -2.11, 20.15], [-1.85, -4.42, 21.54], [-3.72, -1.26, 21.96], [-1.86, -1.8, 22.0], [-3.68, -3.06, 23.24], [-1.88, -3.61, 23.28], [-3.66, -0.42, 23.81], [-3.72, -1.94, 24.98], [-1.93, -2.72, 25.36], [-3.73, -10.13, 6.57], [-1.87, -13.34, 7.22], [-3.73, -12.79, 7.05], [-1.87, -11.53, 8.31], [-3.73, -11.08, 8.23], [-1.87, -14.13, 8.85], [-1.87, -12.63, 10.21], [-3.73, -11.81, 10.16], [-1.87, -14.1, 11.54], [-3.73, -11.0, 12.0], [-1.87, -11.51, 12.05], [-3.73, -12.75, 13.29], [-1.87, -13.26, 13.34], [-3.73, -10.16, 13.8], [-3.73, -11.61, 15.16], [-1.87, -12.44, 15.16], [-3.73, -10.16, 16.52], [-1.87, -13.26, 16.99], [-3.73, -12.75, 17.03], [-1.87, -11.51, 18.28], [-3.73, -11.0, 18.32], [-1.87, -14.1, 18.79], [-1.86, -12.67, 20.16], [-3.73, -11.81, 20.15], [-1.86, -14.13, 21.52], [-3.72, -11.02, 21.96], [-1.86, -11.5, 22.0], [-3.71, -12.73, 23.18], [-1.86, -13.26, 23.38], [-3.7, -10.14, 23.83], [-3.7, -11.68, 25.03], [-1.85, -12.39, 25.03], [-1.87, -5.28, 6.57], [-7.46, -8.48, 7.22], [-1.87, -7.93, 7.05], [-7.46, -6.67, 8.31], [-1.87, -6.22, 8.23], [-7.46, -9.28, 8.85], [-7.46, -7.78, 10.21], [-1.87, -6.96, 10.16], [-7.46, -9.25, 11.54], [-1.87, -6.15, 12.0], [-7.46, -6.66, 12.05], [-1.87, -7.9, 13.29], [-7.46, -8.41, 13.34], [-1.87, -5.31, 13.8], [-1.87, -6.76, 15.16], [-7.46, -7.59, 15.16], [-1.87, -5.31, 16.52], [-7.46, -8.41, 16.99], [-1.87, -7.9, 17.03], [-7.46, -6.66, 18.28], [-1.87, -6.15, 18.32], [-7.46, -9.25, 18.79], [-7.46, -7.81, 20.16], [-1.87, -6.96, 20.16], [-7.47, -9.27, 21.51], [-1.87, -6.18, 21.97], [-7.47, -6.66, 22.04], [-1.91, -7.9, 23.25], [-7.47, -8.42, 23.36], [-1.88, -5.31, 23.84], [-1.84, -6.86, 25.03], [-7.44, -7.55, 25.0], [-7.46, -0.43, 6.57], [-5.6, -3.63, 7.22], [-7.46, -3.08, 7.05], [-5.6, -1.82, 8.31], [-7.46, -1.37, 8.23], [-5.6, -4.43, 8.85], [-5.6, -2.92, 10.21], [-7.46, -2.11, 10.16], [-5.6, -4.4, 11.54], [-7.46, -1.29, 12.0], [-5.6, -1.81, 12.05], [-7.46, -3.04, 13.29], [-5.6, -3.56, 13.34], [-7.46, -0.46, 13.8], [-7.46, -1.91, 15.16], [-5.6, -2.74, 15.16], [-7.46, -0.46, 16.52], [-5.6, -3.56, 16.99], [-7.46, -3.04, 17.03], [-5.6, -1.81, 18.28], [-7.46, -1.29, 18.32], [-5.6, -4.4, 18.79], [-5.6, -2.94, 20.15], [-7.46, -2.11, 20.15], [-5.61, -4.4, 21.49], [-7.47, -1.28, 21.98], [-5.6, -1.81, 22.05], [-7.52, -3.07, 23.3], [-5.59, -3.5, 23.35], [-0.06, -0.47, 23.85], [-7.47, -2.02, 25.05], [-5.55, -2.57, 24.93], [-7.46, -10.13, 6.57], [-5.6, -13.34, 7.22], [-7.46, -12.79, 7.05], [-5.6, -11.53, 8.31], [-7.46, -11.08, 8.23], [-5.6, -14.13, 8.85], [-5.6, -12.63, 10.21], [-7.46, -11.81, 10.16], [-5.6, -14.1, 11.54], [-7.46, -11.0, 12.0], [-5.6, -11.51, 12.05], [-7.46, -12.75, 13.29], [-5.6, -13.26, 13.34], [-7.46, -10.16, 13.8], [-7.46, -11.61, 15.16], [-5.6, -12.44, 15.16], [-7.46, -10.16, 16.52], [-5.6, -13.26, 16.99], [-7.46, -12.75, 17.03], [-5.6, -11.51, 18.28], [-7.46, -11.0, 18.32], [-5.6, -14.1, 18.79], [-5.6, -12.65, 20.15], [-7.46, -11.82, 20.14], [-5.59, -14.12, 21.48], [-7.46, -10.99, 21.95], [-5.59, -11.49, 22.0], [-7.46, -12.8, 23.18], [-5.58, -13.21, 23.33], [-7.49, -10.17, 23.82], [-7.47, -11.75, 24.94], [-5.58, -12.27, 24.93], [-6.14, -11.21, 43.92], [-3.95, -10.05, 44.65], [-2.79, -10.92, 42.44], [-7.8, -9.96, 42.36], [-4.17, -7.28, 40.24], [-4.04, -9.97, 40.27], [-2.78, -10.92, 38.14], [-7.79, -9.97, 38.14], [-6.52, -10.92, 36.02], [-4.06, -9.97, 36.02], [-2.78, -10.92, 33.9], [-7.79, -9.97, 33.9], [-6.52, -10.89, 31.79], [-4.07, -9.92, 31.81], [-2.77, -10.91, 29.75], [-7.81, -9.89, 29.67], [-6.18, -11.25, 28.22], [-3.94, -10.19, 27.52], [-6.61, -0.29, 43.92], [-6.28, -13.69, 44.65], [-5.12, -14.56, 42.44], [-2.66, -13.6, 42.36], [-6.51, -10.92, 40.24], [-6.38, -13.61, 40.27], [-5.12, -14.56, 38.14], [-2.66, -13.61, 38.14], [-8.85, -14.56, 36.02], [-6.39, -13.61, 36.02], [-5.12, -14.56, 33.9], [-2.66, -13.61, 33.9], [-6.99, -0.06, 31.83], [-6.43, -13.58, 31.82], [-3.36, -0.08, 29.72], [-2.8, -13.55, 29.82], [-6.71, -0.14, 28.32], [-6.36, -13.74, 27.51], [-1.48, -3.93, 43.92], [-6.74, -2.77, 44.65], [-5.59, -3.64, 42.44], [-3.13, -2.69, 42.36], [-8.84, -14.56, 40.24], [-6.84, -2.69, 40.27], [-5.58, -3.64, 38.14], [-3.12, -2.69, 38.14], [-1.85, -3.64, 36.02], [-6.86, -2.69, 36.02], [-5.58, -3.64, 33.9], [-3.12, -2.69, 33.9], [-1.87, -3.61, 31.71], [-6.84, -2.73, 31.79], [-5.5, -3.78, 29.73], [-3.13, -2.69, 29.53], [-1.83, -3.43, 27.19], [-6.88, -2.62, 27.81], [-3.81, -7.57, 43.92], [-1.61, -6.41, 44.65], [-7.92, -7.28, 42.44], [-5.46, -6.33, 42.36], [-1.84, -3.65, 40.24], [-1.71, -6.33, 40.27], [-7.92, -7.28, 38.14], [-5.46, -6.33, 38.14], [-4.18, -7.28, 36.02], [-1.72, -6.33, 36.02], [-7.92, -7.28, 33.9], [-5.46, -6.33, 33.9], [-4.21, -7.22, 31.69], [-1.72, -6.31, 31.79], [-7.83, -7.14, 29.68], [-5.35, -6.42, 29.41], [-3.74, -7.6, 27.22], [-1.71, -6.05, 27.7]], "largest_force_eV_per_A": 0.039}, "run_times": ["structure search with the learned potential PET-MAD and D3 (264 atoms): 732 s on 16 vCPUs (AMD EPYC).", "r²SCAN+rVV10 potentials and edges of a bulk crystal in our DFT code, 2 runs (2 to 16 atoms): 4 to 15 s each on 16 vCPUs (AMD EPYC, Intel Xeon).", "HSE06 band edges of a bulk crystal in our DFT code, 2 runs (2 to 16 atoms): 21 to 26 s each on 16 vCPUs (Intel Xeon).", "r²SCAN+rVV10 relaxation of a slab in our DFT code, 5 runs (72 to 264 atoms): 89 to 2,475 s each on 16 vCPUs (Intel Xeon).", "r²SCAN+rVV10 single point of a slab in our DFT code, 2 runs (264 atoms): 477 to 499 s each on 60 vCPUs (Intel Xeon).", "r²SCAN+rVV10 single point of a slab in our DFT code, 3 runs (72 to 192 atoms): 132 to 325 s each on 16 vCPUs (Intel Xeon)."]}